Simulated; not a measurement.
{"series": "Adsorption of the monoaminosilanes on aminated monoclinic HfO₂(001), with 3.8 bridging NH₂ and 3.8 bridging OH per nm²", "what_changes": "the amino group", "about": "These values are gathered from the members' own records, and the series may have further members that aren't given here. A pair of members is compared in the methods that have both. The methods disagree on it if two put it in opposite orders, each by more than any stated margin, and it's otherwise too close to tell if one is within that margin. Signs are counted likewise. A percentage is null where the mean size is within the margin. Agreement between methods doesn't show that they're right.", "quantities": [{"quantity": "adsorption energy, in eV", "methods_and_checks": ["Plane-wave PAW DFT, with one adsorbate in a periodic slab's cell. A learned potential proposed the poses, r²SCAN+rVV10 relaxed the best, and the other functionals took its lowest structure, which they relaxed again on metals and left as it was elsewhere, so another form may be lower in them. Each value is for the lowest structure found in which the adsorbate stays whole, counted from the clean slab and the free adsorbate, and is negative for binding. A member that reacted in every start, or in effect in its lowest structure, is missing. Reactions weren't searched for and no barrier was calculated, so a member with no remark on a lower product may be only metastable too. Members can also differ in their cell, as each one's coverage shows, and unlike surfaces in their slab's thickness and in how fully they're ended."], "members": [{"member": "SiH3(NMe2)", "note": "0.9 per nm²; H bonded to the surface's Hf at 2.27 Å; counted from a metastable form of the clean slab; its class is unchecked against measurements", "r²SCAN+rVV10": -0.59, "rev-vdW-DF2": -0.48, "RPBE-D3": -0.54, "HSE06-D3": -0.7, "ωB97M-V": -0.63}, {"member": "SiH3(NiPr2)", "note": "0.9 per nm²; H partly bonded to the surface's Hf at 2.45 Å; counted from a metastable form of the clean slab; its class is unchecked against measurements", "r²SCAN+rVV10": -0.74, "rev-vdW-DF2": -0.61, "RPBE-D3": -0.72, "HSE06-D3": -0.88, "ωB97M-V": -0.82}, {"member": "SiH3(NSi2H6)", "note": "0.9 per nm²; H bonded to the surface's Hf at 2.01 Å; counted from a metastable form of the clean slab; its class is unchecked against measurements", "r²SCAN+rVV10": -0.76, "rev-vdW-DF2": -0.44, "RPBE-D3": -0.41, "HSE06-D3": -1.05, "ωB97M-V": -0.8}], "agreement": {"margin": 0.05, "all methods": {"on_each_member's_sign": {"agree": 3, "disagree": 0}, "on_each_pair's_order": {"agree": 1, "disagree": 2}}, "rev-vdW-DF2 against r²SCAN+rVV10": {"on_each_member's_sign": {"agree": 3, "disagree": 0}, "on_each_pair's_order": {"agree": 1, "disagree": 0, "too_close_to_tell": 2}, "mean_difference": 0.187, "mean_absolute_difference_as_percent_of_the_mean_size": 26.8, "mean_absolute_difference_in_changes_between_members_as_percent_of_their_mean_size": 123.5}, "RPBE-D3 against r²SCAN+rVV10": {"on_each_member's_sign": {"agree": 3, "disagree": 0}, "on_each_pair's_order": {"agree": 1, "disagree": 1, "too_close_to_tell": 1}, "mean_difference": 0.14, "mean_absolute_difference_as_percent_of_the_mean_size": 20.1, "mean_absolute_difference_in_changes_between_members_as_percent_of_their_mean_size": 194.1}, "HSE06-D3 against r²SCAN+rVV10": {"on_each_member's_sign": {"agree": 3, "disagree": 0}, "on_each_pair's_order": {"agree": 2, "disagree": 0, "too_close_to_tell": 1}, "mean_difference": -0.18, "mean_absolute_difference_as_percent_of_the_mean_size": 25.8, "mean_absolute_difference_in_changes_between_members_as_percent_of_their_mean_size": 105.9}, "ωB97M-V against r²SCAN+rVV10": {"on_each_member's_sign": {"agree": 3, "disagree": 0}, "on_each_pair's_order": {"agree": 2, "disagree": 0, "too_close_to_tell": 1}, "mean_difference": -0.0533, "mean_absolute_difference_as_percent_of_the_mean_size": 7.7, "mean_absolute_difference_in_changes_between_members_as_percent_of_their_mean_size": 23.5}}}]}